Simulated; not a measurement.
{"reaction": "Ir(hfac)(CO) + HCl → IrH(hfac)Cl(CO)", "what": "Oxidative addition in the gas: the metal inserts into the Cl–H bond of HCl.", "abbreviations": {"hfac": "hexafluoroacetylacetonate, C5HO2F6"}, "about": "One reaction of two uncharged molecules in the gas. The first is a precursor for atomic layer or chemical vapour deposition, a fragment of one or the product of its earlier exchanges, and the other a co-reactant, etchant, by-product or radical that it may meet. Such reactions run where doses overlap, and are only analogues of those on a surface. The reaction was listed by rule, so the same pair may react faster in another way, and its molecules may never have been made. Each is taken as a monomer, though some, such as BH3 and many of Al's, dimerise. Formulas show which atoms are joined, and no multiple bonds.", "method": {"program": "PySCF 2.15.1, in Gaussian basis sets with density fitting. Elements beyond Kr have scalar-relativistic core potentials, and lighter ones no relativity.", "search": "The learned potential OrbMol-v2 searched each molecule's shapes, conformers and spins. It sought the path from random guesses with the bonds half made, and by drawing the free molecules together, and followed each saddle down on both sides. Isomers of one complex are taken to interconvert freely.", "structures": "The lowest few forms of each molecule and the lowest path's saddles were relaxed in ωB97X-D3(BJ), in def2-TZVP with def2-SVP on C and H. So were that path's intermediates, and the reactants' complex and the deepest one where the potential binds them by over 34 kJ/mol, in one whole spin. That functional also gave the harmonic vibrations (by finite differences), the dipoles, the Mayer bond orders and the Hirshfeld charges, whose free atoms are spherical, spin-restricted Hartree–Fock ones.", "energies": "Single points on those structures in def2-TZVPD, with no counterpoise correction. ωB97M-V is the main method, and each molecule has the spin that is lowest in it. Open shells are unrestricted, and so is a singlet saddle, pair's complex or molecule with a partly filled d shell, where ωB97X-D3(BJ) finds that lower. Those states were tested for stability only in that functional, from which the others start. The d⁰ molecules of Cr, Ru and Os were tested too, unless a doubt says otherwise, but are taken as open shells only where all four functionals prefer that by 8 kJ/mol or more, since exact exchange favours it. Other singlet molecules are restricted and untested. r²SCAN has no exact exchange, and usually puts barriers too low. Spin–orbit coupling is left out, but for the levels of free O, OH and halogen atoms, which are from separate first-order PBE0 runs in our DFT code.", "thermal_terms": "Ideal gases at 1 bar, of rigid rotors with unscaled harmonic vibrations, each in one conformer. The entropy of modes under about 100 cm⁻¹ is damped by Grimme's formula. All the methods share these terms.", "rates": "Transition-state theory from the free reactants over each saddle, with Eckart's tunnelling. That is in series with their meeting, as hard spheres 5 Å across, and with the products' parting, by detailed balance with such a meeting (or for a single product, with its falling apart at kT/h). They're forward rates, in the limit of high pressure, with any complex in a steady state. An error of 10 kJ/mol changes one eightfold at 300 °C. The shared entropies' error can be tenfold too, and isn't in the spread."}, "known_errors": ["Against measurements on small molecules, ωB97M-V missed three of our five marks. Its reaction enthalpies are off by 7 kJ/mol on average (8%) in 27 cases with no transition metal, which passed, and by 20 (24%) in 14 with one, which missed. Its 16 rates of abstraction are off threefold on average, which passed. Its 12 other rates are off twentyfold, and their changes between like cases by 106%, which missed. The worst are its only two of transition metals: Ti(NMe2)4 with NH3 is ten million times too slow, for no known reason, and Fe(CO)4 with H2, which changes spin, 20,000 times too fast. Its 20 activation energies are off by 7 kJ/mol (42%), which missed. In that order CCSD(T), which lacks that Ti case, is off by 6%, 16%, elevenfold, eightfold and 21%. Four more cases have no calculated rate. Nearly all the rates are of silanes and germanes, and none is of Mo, W, Ru, Rh or Ir, nor of an exchange between centres, a silylation, an addition to an oxo or a transfer of O.", "In 47 random cases with a rate, most of them small, a separate search from other random starts gave one over ten times higher in 1 (2%), by 300,000 times, and over ten times lower in 2.", "DFT refines only the potential's lowest saddle for a stage, unless that fails. "], "molecules": {"Ir(hfac)(CO)": {"spin": "singlet", "charges_e": ["Ir +0.16"], "dipole_D": 1.16, "symmetry_number": 1}, "HCl": {"spin": "singlet", "reacting_bonds": ["Cl–H 1.28 Å, order 0.99"], "charges_e": ["Cl -0.13"], "dipole_D": 1.26, "symmetry_number": 1}, "IrH(hfac)Cl(CO)": {"spin": "singlet", "reacting_bonds": ["Ir–Cl 2.28 Å, order 0.92", "Ir–H 1.53 Å, order 0.97"], "charges_e": ["Ir +0.29"], "dipole_D": 3.08, "symmetry_number": 1}}, "the_parted_bond_in_the_product": "Cl–H 2.86 Å, order 0.03", "reaction_enthalpy_at_298_K_kJ_mol": {"ωB97M-V": -197.6, "PBE0-D3(BJ)": -198.2, "r²SCAN-D4": -205.4, "range": "7.8 kJ/mol, 4% of their mean size", "signs": "agree"}, "of_which_zero_point_kJ_mol": 8.8, "reaction_entropy_at_298_K_J_mol_K": -143.4, "ωB97M-V_reaction_free_energy_at_1_bar_kJ_mol": {"100 °C": -143.7, "200 °C": -128.9, "300 °C": -114.2, "400 °C": -99.5}, "paths": [{"whole_spin": "singlet", "tries": 80, "path": "The lowest found. A lower one may exist.", "stages": [{"no_barrier": "On the potential the free reactants can fall together into the product with no barrier. ωB97X-D3(BJ) single points at 20 places on that approach, from +2 to -217 kJ/mol over those molecules in their lowest spins, show none over 4 kJ/mol, though one between two of them wouldn't show, and that functional and basis tend to bind more than ωB97M-V does."}], "lowest_complexes_found": [{"what": "the reactants' complex", "enthalpy_over_the_free_reactants_at_298_K_kJ_mol": {"ωB97M-V": -110.3, "PW6B95-D3(BJ)": -108.8, "PBE0-D3(BJ)": -114.1, "r²SCAN-D4": -114.3, "range": "5.5 kJ/mol, 5% of their mean size", "signs": "agree"}, "entropy_at_298_K_J_mol_K": -134.2, "parting": ["Cl–H 1.29 Å, order 0.93"], "forming": ["Ir–Cl 2.35 Å, order 0.52", "Ir–H 2.80 Å, order 0.00"], "charge_on_the_first_reactants_atoms_e": -0.27}]}], "rates": {"no_saddle": "The methods enter only by the reaction's free energy, so their agreement says nothing of the rate's error.", "°C": [100, 200, 300, 400], "log10_rate_constant_cm3_per_molecule_and_s": {"hard spheres": [-9.4, -9.4, -9.3, -9.3]}, "ωB97M-V_log10_chance_per_collision": [0.0, 0.0, 0.0, 0.0], "ωB97M-V_limited_at_300_°C_by": "the reactants' meeting, so this is only a ceiling, and the need to line up can make the real rate far lower"}, "doubts": ["A single product has to lose its energy in collisions, so at a reactor's low pressure the rate can be far lower, or the product may fall apart in another way.", "Some of these results are doubtful; see the notes after them."], "notes_on_the_results": {"doubts": ["IrH(hfac)Cl(CO) didn't converge in PW6B95-D3(BJ)."]}, "run_times": ["search over shapes, conformers and spins, with the learned potential OrbMol-v2, 3 runs (2 to 19 atoms): 10 to 111 s each on 4 vCPUs (AMD EPYC).", "ωB97X-D3(BJ) relaxations and vibrations, and single points in four functionals, in PySCF (17 atoms): 5,385 s on 16 vCPUs (Intel Xeon).", "ωB97X-D3(BJ) relaxations and vibrations, and single points in four functionals, in PySCF (2 atoms): 8 s on 4 vCPUs (AMD EPYC).", "ωB97X-D3(BJ) relaxations and vibrations, and single points in four functionals, in PySCF (19 atoms): 4,878 s on 32 vCPUs (AMD EPYC).", "search for a reaction's path, with the learned potential OrbMol-v2 (19 atoms): 567 s on 16 vCPUs (AMD EPYC).", "ωB97X-D3(BJ) single points along a path, in PySCF (19 atoms): 1,815 s on 32 vCPUs (AMD EPYC).", "ωB97X-D3(BJ) relaxation of a complex, its vibrations, and single points in four functionals, in PySCF (19 atoms): 2,725 s on 32 vCPUs (AMD EPYC)."]}